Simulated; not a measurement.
{"material": "amorphous Ge₄₀Se₆₀", "family": "chalcogenide glasses", "design": {"Ge": 40, "As": 0, "Sb": 0, "Si": 0, "Ga": 0, "chalcogens": {"Se": 100}}, "nominal_atomic_percent": {"Ge": 40, "Se": 60.0}, "method": "One small cell of this glass, which a learned potential quenched from the melt. r²SCAN-D3 in the DFT code relaxed the atoms without spin, in a cell whose volume the potential had set, and HSE06 was run on the result. A gap lies between a cell's highest filled and lowest empty levels at Γ. The gap without tail states leaves about four orbitals per hundred atoms out of each band. The formation energy is from the elements' crystals, with no correction. The quench is many orders of magnitude faster than any real melt's, and the glass has no hydrogen or pores, so a deposited film may be denser or lighter. This composition may crystallise or unmix when it is really melted. In tests r²SCAN-D3 lowered the potential's resting cells by 20 to 75 meV/atom, so the potential's structures are approximate.", "check_against_measurements": "None of these values has been checked against measurements.", "atoms_in_the_cell": {"Ge": 32, "Se": 48}, "shows_crystalline_order": false, "formation_energy_ev_per_atom": -0.183, "r2scan_gap_ev": 1.249, "r2scan_gap_without_tail_states_ev": 1.731, "hse06_gap_ev": 1.673, "hse06_gap_without_tail_states_ev": 2.198, "relaxation": {"converged": true, "steps": 16, "energy_change_ev": -4.365, "largest_force_left_ev_per_angstrom": 0.042}, "structure_from_the_learned_potential": {"cubic_cell_side_angstrom": 13.238, "positions_angstrom": {"Ge": [[2.607, 4.299, 10.753], [8.765, 8.887, 9.281], [11.045, 8.92, 1.32], [6.658, 3.712, 5.237], [5.205, 1.18, 0.208], [2.15, 4.31, 0.67], [10.54, 12.19, 1.659], [2.226, 8.467, 5.373], [9.88, 4.569, 6.423], [7.684, 0.062, 11.502], [5.235, 9.783, 3.969], [12.16, 2.521, 5.913], [5.283, 6.907, 10.587], [10.598, 5.365, 9.556], [5.398, 9.336, 7.873], [2.675, 3.08, 7.174], [3.103, 2.977, 4.132], [4.621, 11.953, 10.882], [11.993, 8.862, 8.03], [7.643, 11.223, 5.524], [9.705, 2.694, 12.017], [1.136, 12.808, 12.631], [2.211, 8.673, 9.105], [8.474, 5.95, 12.06], [5.72, 1.106, 6.824], [13.096, 1.748, 2.137], [0.471, 12.936, 4.654], [6.763, 11.046, 0.529], [0.252, 11.402, 9.948], [11.153, 9.782, 4.381], [4.24, 6.316, 3.422], [11.675, 5.289, 0.231]], "Se": [[1.116, 3.836, 8.996], [7.683, 0.234, 0.648], [6.997, 12.426, 7.489], [4.358, 12.016, 0.166], [12.23, 4.812, 5.532], [10.001, 11.567, 5.436], [6.456, 11.783, 3.521], [4.778, 4.667, 9.937], [12.607, 7.488, 0.254], [12.516, 10.58, 2.508], [3.706, 0.957, 8.014], [6.453, 6.999, 12.639], [2.026, 6.032, 12.297], [11.372, 10.97, 8.963], [12.97, 8.788, 5.802], [6.778, 8.932, 5.712], [0.497, 0.433, 10.386], [3.762, 8.758, 10.933], [9.394, 5.169, 0.894], [11.922, 4.007, 11.407], [0.003, 4.191, 1.924], [5.672, 1.194, 10.916], [3.432, 7.571, 7.315], [5.194, 8.179, 2.231], [9.926, 10.454, 13.16], [6.869, 3.058, 7.515], [1.971, 10.909, 8.368], [11.568, 1.204, 3.942], [4.2, 4.285, 2.027], [5.385, 1.752, 4.419], [0.8, 1.303, 6.634], [10.428, 2.339, 7.458], [9.98, 7.812, 7.397], [2.023, 0.937, 2.888], [10.057, 7.442, 11.045], [0.128, 7.593, 9.523], [9.857, 8.152, 3.242], [9.635, 0.723, 10.44], [12.106, 0.583, 0.289], [1.934, 6.725, 3.804], [7.011, 11.02, 11.102], [8.373, 4.239, 10.372], [0.487, 10.455, 12.096], [3.069, 10.546, 4.652], [6.744, 7.33, 8.727], [2.512, 2.51, 12.412], [8.742, 3.972, 4.236], [5.415, 5.739, 5.418]]}}, "structure_relaxed_by_dft": {"cubic_cell_side_angstrom": 13.238, "positions_angstrom": {"Ge": [[2.609, 4.356, 11.159], [8.857, 8.813, 9.273], [10.826, 8.999, 1.319], [7.066, 3.867, 5.275], [4.581, 1.206, 0.213], [2.084, 4.113, 1.268], [9.989, 12.364, 1.497], [2.058, 8.109, 5.495], [10.015, 4.359, 6.78], [7.485, 0.247, 11.418], [5.27, 9.534, 3.928], [12.249, 2.349, 5.923], [5.305, 6.957, 10.5], [10.576, 5.032, 9.81], [5.461, 9.161, 7.854], [2.624, 3.283, 7.231], [3.605, 2.848, 4.116], [4.332, 12.224, 10.658], [11.998, 9.063, 7.658], [7.504, 11.329, 5.375], [9.743, 2.355, 12.642], [1.172, 12.458, 12.804], [2.243, 8.548, 8.825], [8.463, 6.302, 11.989], [5.885, 1.329, 6.825], [13.002, 2.039, 1.722], [1.233, 13.1, 4.643], [7.08, 10.787, 0.146], [0.463, 11.356, 9.832], [10.867, 10.074, 4.264], [4.453, 6.079, 3.338], [11.272, 5.316, 0.629]], "Se": [[1.241, 4.041, 9.314], [7.566, 0.067, 0.558], [6.776, 12.401, 7.368], [3.822, 12.071, 13.118], [12.403, 4.656, 5.975], [9.778, 11.879, 5.366], [6.355, 11.582, 3.313], [4.898, 4.628, 10.484], [12.407, 7.43, 0.499], [12.208, 10.702, 2.33], [3.815, 1.078, 7.801], [6.555, 7.627, 12.398], [1.981, 5.927, 12.796], [11.553, 11.11, 8.781], [12.803, 9.33, 5.424], [6.921, 8.965, 5.672], [1.034, 0.27, 10.502], [3.608, 8.608, 10.808], [8.963, 5.769, 0.98], [11.731, 3.953, 11.931], [11.828, 4.11, 2.522], [5.411, 1.372, 10.967], [3.702, 7.342, 7.354], [5.453, 7.935, 2.216], [9.677, 10.423, 12.961], [7.039, 3.254, 7.597], [2.047, 10.767, 8.103], [12.221, 0.945, 3.882], [4.698, 4.108, 2.016], [6.015, 1.818, 4.435], [0.998, 1.361, 6.765], [10.342, 1.876, 7.122], [9.981, 7.936, 7.236], [2.799, 0.858, 2.997], [10.27, 7.412, 10.888], [0.122, 7.481, 8.853], [9.51, 8.421, 3.217], [9.424, 1.054, 10.463], [11.453, 0.606, 0.152], [2.174, 6.362, 3.777], [6.861, 11.249, 10.851], [8.24, 4.475, 10.575], [0.677, 10.171, 11.833], [3.185, 10.157, 4.66], [6.863, 7.194, 8.649], [2.413, 2.411, 12.633], [9.102, 4.265, 4.338], [5.454, 5.612, 5.437]]}}, "run_times": ["a learned potential's quench at 0.5 K/ps in LAMMPS, 4 melts to a run, 4 runs (400 atoms): 4,548 to 4,678 s each on 4 vCPUs (Intel Xeon).", "a learned potential's quench of 6 small cells in LAMMPS (80 atoms): 173 s on 4 vCPUs (Intel Xeon).", "r²SCAN-D3 relaxation, 6 runs (80 atoms): 152 to 451 s each on 16 vCPUs (AMD EPYC, Intel Xeon).", "r²SCAN-D3 single point, 6 runs (80 atoms): 10 to 45 s each on 16 vCPUs (AMD EPYC, Intel Xeon).", "HSE06 single point, 6 runs (80 atoms): 27 to 48 s each on 16 vCPUs (AMD EPYC, Intel Xeon)."]}